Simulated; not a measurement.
{"series": "Ordered monolayers: R–SH → RS* + ½ H₂; bare Cu(100); 2.25 molecules per nm²", "what_changes": "the tail", "about": "These values are gathered from the members' own records, and the series may have further members that aren't given here. A pair of members is compared in the methods that have both. The methods disagree on it if two put it in opposite orders, each by more than any stated margin, and it's otherwise too close to tell if one is within that margin. Signs are counted likewise. A percentage is null where the mean size is within the margin. Agreement between methods doesn't show that they're right.", "quantities": [{"quantity": "the energy of the equation, per molecule, in eV", "methods_and_checks": ["Plane-wave PAW DFT in VASP 6.6.1, at 0 K with no vibrations. rev-vdW-DF2 relaxed the structures, and r²SCAN+rVV10, optB88-vdW and BEEF-vdW are single points on those. These calculations missed our marks against measured monolayers, as their changes of work function are off by 69 to 87%, mostly too negative, and their energies are unchecked. A second, harder search of 55 random layers found a packing over 0.1 eV lower for 3 of them, by up to 0.3 eV (16%). It moved their changes of work function, which depend strongly on the packing, by about 0.14 eV (12%) on average, and by up to 1.6 eV."], "members": [{"member": "R = 1H,1H,2H,2H-perfluorohexyl", "rev-vdW-DF2": -1.9, "r²SCAN+rVV10": -2.32, "optB88-vdW": -2.09, "BEEF-vdW": -1.52}, {"member": "R = 1H,1H,2H,2H-perfluorodecyl", "rev-vdW-DF2": -2.07, "r²SCAN+rVV10": -2.57, "optB88-vdW": -2.44, "BEEF-vdW": -1.82}], "agreement": {"margin": 0.1, "all methods": {"on_each_member's_sign": {"agree": 2, "disagree": 0}, "on_each_pair's_order": {"agree": 1, "disagree": 0}}, "r²SCAN+rVV10 against rev-vdW-DF2": {"on_each_member's_sign": {"agree": 2, "disagree": 0}, "on_each_pair's_order": {"agree": 1, "disagree": 0}, "mean_difference": -0.46, "mean_absolute_difference_as_percent_of_the_mean_size": 23.2, "mean_absolute_difference_in_changes_between_members_as_percent_of_their_mean_size": 47.1}, "optB88-vdW against rev-vdW-DF2": {"on_each_member's_sign": {"agree": 2, "disagree": 0}, "on_each_pair's_order": {"agree": 1, "disagree": 0}, "mean_difference": -0.28, "mean_absolute_difference_as_percent_of_the_mean_size": 14.1, "mean_absolute_difference_in_changes_between_members_as_percent_of_their_mean_size": 105.9}, "BEEF-vdW against rev-vdW-DF2": {"on_each_member's_sign": {"agree": 2, "disagree": 0}, "on_each_pair's_order": {"agree": 1, "disagree": 0}, "mean_difference": 0.315, "mean_absolute_difference_as_percent_of_the_mean_size": 15.9, "mean_absolute_difference_in_changes_between_members_as_percent_of_their_mean_size": 76.5}}}, {"quantity": "the change of work function, in eV", "methods_and_checks": ["Plane-wave PAW DFT in VASP 6.6.1, at 0 K with no vibrations. rev-vdW-DF2 relaxed the structures, and r²SCAN+rVV10, optB88-vdW and BEEF-vdW are single points on those. These calculations missed our marks against measured monolayers, as their changes of work function are off by 69 to 87%, mostly too negative, and their energies are unchecked. A second, harder search of 55 random layers found a packing over 0.1 eV lower for 3 of them, by up to 0.3 eV (16%). It moved their changes of work function, which depend strongly on the packing, by about 0.14 eV (12%) on average, and by up to 1.6 eV."], "members": [{"member": "R = 1H,1H,2H,2H-perfluorohexyl", "rev-vdW-DF2": -0.63, "r²SCAN+rVV10": -0.67, "optB88-vdW": -0.6, "BEEF-vdW": -0.52}, {"member": "R = 1H,1H,2H,2H-perfluorodecyl", "rev-vdW-DF2": -0.88, "r²SCAN+rVV10": -0.92, "optB88-vdW": -0.85, "BEEF-vdW": -0.76}], "agreement": {"margin": 0.3, "all methods": {"on_each_member's_sign": {"agree": 2, "disagree": 0}, "on_each_pair's_order": {"agree": 0, "disagree": 0, "too_close_to_tell": 1}}, "r²SCAN+rVV10 against rev-vdW-DF2": {"on_each_member's_sign": {"agree": 2, "disagree": 0}, "on_each_pair's_order": {"agree": 0, "disagree": 0, "too_close_to_tell": 1}, "mean_difference": -0.04, "mean_absolute_difference_as_percent_of_the_mean_size": 5.3, "mean_absolute_difference_in_changes_between_members_as_percent_of_their_mean_size": null}, "optB88-vdW against rev-vdW-DF2": {"on_each_member's_sign": {"agree": 2, "disagree": 0}, "on_each_pair's_order": {"agree": 0, "disagree": 0, "too_close_to_tell": 1}, "mean_difference": 0.03, "mean_absolute_difference_as_percent_of_the_mean_size": 4.0, "mean_absolute_difference_in_changes_between_members_as_percent_of_their_mean_size": null}, "BEEF-vdW against rev-vdW-DF2": {"on_each_member's_sign": {"agree": 2, "disagree": 0}, "on_each_pair's_order": {"agree": 0, "disagree": 0, "too_close_to_tell": 1}, "mean_difference": 0.115, "mean_absolute_difference_as_percent_of_the_mean_size": 15.2, "mean_absolute_difference_in_changes_between_members_as_percent_of_their_mean_size": null}}}]}